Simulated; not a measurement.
{"material": "amorphous Si₇₀Ta₃₀ oxynitride with 18% N", "family": "silicate, aluminate and oxynitride glasses", "design": {"Al": 0, "Mg": 0, "Sr": 0, "La": 0, "Y": 0, "Sc": 0, "Ta": 30, "Ti": 0, "nitrogen": 18}, "nominal_atomic_percent": {"Si": 23.55, "Ta": 10.09, "O": 54.41, "N": 11.94}, "method": "One small cell of this glass, which a learned potential quenched from the melt. r²SCAN in the DFT code relaxed the atoms without spin, in a cell whose volume the potential had set, and HSE06 was run on the result. A gap lies between a cell's highest filled and lowest empty levels at Γ, so tail and defect states count. The formation energy is from the elements' crystals and O₂ and N₂ molecules, with no correction. The quench is many orders of magnitude faster than any real melt's, and the glass has no hydrogen or pores, so a deposited film may be denser or lighter. This composition may crystallise, unmix or lose nitrogen when it is really melted.", "check_against_measurements": "None of these values has been checked against measurements.", "atoms_in_the_cell": {"N": 10, "O": 43, "Si": 19, "Ta": 8}, "shows_crystalline_order": false, "formation_energy_ev_per_atom": -2.491, "r2scan_gap_ev": 2.46, "hse06_gap_ev": 3.357, "relaxation": {"converged": true, "steps": 12, "energy_change_ev": -0.394, "largest_force_left_ev_per_angstrom": 0.046}, "structure_from_the_learned_potential": {"cubic_cell_side_angstrom": 10.558, "positions_angstrom": {"N": [[2.998, 6.716, 6.041], [1.849, 1.036, 2.005], [5.864, 4.697, 0.07], [5.745, 7.314, 1.2], [2.783, 4.11, 4.191], [10.401, 6.742, 5.621], [1.168, 6.141, 3.636], [1.266, 9.258, 7.049], [2.909, 8.964, 1.447], [0.159, 2.633, 3.033]], "O": [[10.183, 10.551, 3.004], [0.625, 4.512, 9.743], [4.304, 0.62, 10.384], [0.427, 9.302, 0.279], [1.461, 1.272, 5.399], [4.995, 9.821, 2.551], [4.041, 9.013, 7.6], [9.214, 4.196, 7.942], [4.285, 3.01, 1.044], [8.71, 8.366, 7.791], [4.614, 2.857, 5.787], [4.087, 2.904, 9.044], [2.771, 0.582, 8.299], [2.379, 8.615, 9.391], [7.965, 3.682, 1.864], [3.797, 1.454, 3.386], [5.063, 6.873, 9.136], [9.064, 4.04, 5.354], [9.178, 5.545, 3.271], [9.54, 8.106, 3.515], [5.295, 1.127, 7.712], [8.083, 2.074, 4.001], [7.716, 10.057, 3.649], [6.13, 0.911, 5.152], [9.72, 9.84, 5.517], [7.586, 6.99, 9.822], [6.281, 1.51, 2.323], [5.116, 5.344, 5.368], [1.125, 4.45, 7.039], [10.428, 0.302, 8.625], [9.524, 1.862, 6.713], [5.722, 7.435, 6.652], [6.397, 9.065, 8.691], [9.956, 1.095, 0.607], [7.103, 2.853, 6.806], [5.474, 3.903, 3.391], [1.379, 6.824, 0.434], [0.163, 6.523, 8.291], [1.722, 4.469, 1.563], [3.584, 6.132, 2.433], [8.56, 9.6, 10.077], [4.851, 7.732, 4.225], [3.176, 5.077, 10.065]], "Si": [[4.342, 3.975, 10.247], [6.948, 0.936, 3.737], [5.82, 1.922, 6.393], [0.167, 1.179, 2.04], [1.703, 5.264, 0.136], [1.783, 8.404, 0.315], [10.139, 6.665, 3.904], [8.674, 3.25, 6.712], [4.153, 1.285, 8.874], [5.273, 8.071, 8.057], [9.251, 9.634, 3.915], [7.825, 8.472, 9.173], [4.643, 6.879, 5.578], [4.499, 4.042, 4.697], [0.1, 4.875, 8.257], [2.333, 5.243, 2.852], [6.088, 6.445, 10.375], [9.995, 10.376, 10.126], [2.606, 9.505, 8.086]], "Ta": [[10.383, 7.912, 7.088], [3.677, 0.292, 1.656], [9.096, 3.596, 3.459], [1.644, 5.637, 5.573], [2.091, 2.097, 3.776], [4.475, 7.917, 2.343], [6.101, 3.375, 1.743], [0.22, 0.453, 6.664]]}}, "structure_relaxed_by_dft": {"cubic_cell_side_angstrom": 10.558, "positions_angstrom": {"N": [[3.018, 6.551, 6.089], [1.861, 1.099, 1.984], [5.813, 4.685, 0.074], [5.774, 7.265, 1.312], [2.789, 4.162, 4.197], [10.376, 6.703, 5.731], [1.087, 6.103, 3.722], [1.281, 9.223, 6.939], [2.95, 9.02, 1.351], [0.145, 2.669, 2.978]], "O": [[10.168, 0.025, 2.944], [0.591, 4.446, 9.857], [4.251, 0.519, 10.203], [0.391, 9.272, 0.336], [1.458, 1.262, 5.341], [4.993, 9.928, 2.438], [4.036, 8.993, 7.609], [9.189, 4.186, 8.017], [4.358, 2.831, 0.939], [8.777, 8.326, 7.843], [4.688, 2.986, 5.802], [4.064, 2.882, 8.956], [2.715, 0.583, 8.148], [2.255, 8.619, 9.323], [7.968, 3.719, 1.904], [3.77, 1.467, 3.39], [5.016, 6.941, 9.24], [9.18, 3.975, 5.393], [9.079, 5.582, 3.391], [9.573, 8.143, 3.586], [5.27, 1.122, 7.609], [8.154, 2.057, 3.99], [7.711, 10.057, 3.652], [6.109, 0.977, 5.072], [9.708, 9.992, 5.49], [7.541, 6.998, 9.848], [6.37, 1.526, 2.282], [5.175, 5.46, 5.158], [1.107, 4.415, 7.148], [10.429, 0.165, 8.618], [9.667, 1.892, 6.834], [5.68, 7.351, 6.713], [6.423, 9.051, 8.637], [9.963, 1.1, 0.554], [7.178, 2.796, 6.787], [5.433, 3.882, 3.333], [1.438, 6.816, 0.441], [0.193, 6.458, 8.446], [1.766, 4.495, 1.621], [3.495, 6.288, 2.481], [8.53, 9.595, 10.102], [4.725, 7.919, 4.303], [3.152, 4.985, 10.069]], "Si": [[4.333, 3.894, 10.212], [6.989, 0.958, 3.706], [5.844, 1.955, 6.339], [0.171, 1.216, 1.99], [1.714, 5.237, 0.178], [1.767, 8.413, 0.288], [10.083, 6.67, 4.015], [8.745, 3.226, 6.757], [4.109, 1.271, 8.752], [5.262, 8.06, 8.094], [9.263, 9.686, 3.896], [7.822, 8.463, 9.186], [4.622, 6.927, 5.562], [4.51, 4.111, 4.661], [0.096, 4.804, 8.36], [2.3, 5.339, 2.894], [6.061, 6.437, 10.44], [9.98, 10.34, 10.129], [2.573, 9.486, 8.017]], "Ta": [[10.458, 7.817, 7.223], [3.688, 0.32, 1.518], [9.111, 3.626, 3.477], [1.621, 5.525, 5.623], [2.112, 2.116, 3.736], [4.494, 7.995, 2.369], [6.126, 3.369, 1.725], [0.281, 0.431, 6.636]]}}, "run_times": ["a learned potential's quench at 7 K/ps in LAMMPS, 4 melts to a run, 4 runs (398 to 401 atoms): 4,054 to 4,330 s each on 4 vCPUs (AMD EPYC).", "a learned potential's quench of 6 small cells in LAMMPS (80 atoms): 198 s on 4 vCPUs (AMD EPYC).", "r²SCAN relaxation, 6 runs (80 to 83 atoms): 36 to 153 s each on 16 vCPUs (AMD EPYC, Intel Xeon).", "r²SCAN single point, 6 runs (80 to 83 atoms): 5 to 20 s each on 16 vCPUs (AMD EPYC, Intel Xeon).", "HSE06 single point, 6 runs (80 to 83 atoms): 13 to 25 s each on 16 vCPUs (AMD EPYC, Intel Xeon)."]}